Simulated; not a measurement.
{"formula": "TaS4", "space_group": "C2/c", "property": "Seebeck coefficient against doping and temperature", "of": {"carriers": "holes"}, "method": {"name": "Boltzmann equation at a constant relaxation time, on HSE06's bands with spin–orbit coupling, as our own script fitted them to its levels and r²SCAN's", "program": "The DFT code and BoltzTraP2 26.3.1", "known_error": "In our tests on 16 doped crystals with gaps under 1 eV in r²SCAN, it missed 66 measured coefficients by 20 μV/K in the median, and nine in ten by under 70."}, "notes": ["BoltzTraP2 interpolated the bands from 456 k-points that symmetry leaves distinct, and misses further points near the edges by about 1 meV.", "Each mass is that of one parabolic band with as many holes and the same conductivity or Seebeck coefficient.", "While one sign of carrier conducts, the coefficient depends on how the relaxation time changes with energy, and not on its length. The second set of values has scattering in proportion to the density of states, which in doped crystals missed measurements by more, nearly always falling short, and sometimes had the wrong sign.", "The highest power factor is sought among the dopings of 10¹⁷ to 10²¹ per cm³ that give the coefficient the carriers' own sign, and leave the Fermi level within 0.5 eV of the gap.", "Doping only moves the Fermi level in the static crystal's bands, which is crude at 10²¹ per cm³. Phonon drag and polarons are left out, and whether the crystal can be so doped or so heated isn't calculated."], "caution": "Some of these results are doubtful; see the notes after them.", "structure": {"cell": {"a": 13.275, "b": 10.452, "c": 7.011, "beta": 113.38}, "sites": [["Ta", "8f", 0.1327, 0.2486, 0.3824], ["S", "8f", 0.0094, 0.3474, 0.0191], ["S", "8f", 0.0291, 0.1504, 0.037], ["S", "8f", 0.228, 0.1907, 0.7578], ["S", "8f", 0.2476, 0.0594, 0.5538]], "relaxed_in": "r²SCAN+rVV10", "starting_structure": "a guess, made by putting other elements into another crystal's structure, and relaxing or resizing it with learned potentials"}, "values": {"net_doping_per_cm3": [1e+18, 1e+19, 1e+20, 1e+21], "seebeck_coefficient_microvolt_per_K": {"300 K": [614, 416, 221, 59], "600 K": [683, 485, 287, 93], "900 K": [701, 514, 316, 114]}, "seebeck_coefficient_with_scattering_by_density_of_states_microvolt_per_K": {"300 K": [582, 384, 192, 77], "600 K": [675, 477, 283, 116], "900 K": [705, 525, 328, 139]}, "seebeck_coefficient_by_axis_microvolt_per_K": {"best conducting": {"300 K": [619, 421, 227, 62], "600 K": [688, 490, 292, 96], "900 K": [715, 518, 320, 116]}, "second": {"300 K": [581, 382, 183, 6], "600 K": [631, 432, 233, 40], "900 K": [650, 461, 262, 66]}, "third": {"300 K": [569, 370, 173, -19], "600 K": [616, 417, 218, 13], "900 K": [194, 438, 245, 42]}}, "conductivity_over_relaxation_time_1e18_per_ohm_m_s": {"300 K": [0.04, 0.4, 4.0, 36], "600 K": [0.038, 0.38, 3.7, 34], "900 K": [0.036, 0.36, 3.5, 33]}, "conductivity_over_relaxation_time_by_axis_1e18_per_ohm_m_s": {"best conducting": {"300 K": [0.11, 1.1, 11, 100], "600 K": [0.1, 1.0, 10, 98], "900 K": [0.1, 0.99, 9.9, 94]}, "second": {"300 K": [0.011, 0.11, 1.1, 4.1], "600 K": [0.0075, 0.074, 0.7, 3.6], "900 K": [0.0056, 0.055, 0.52, 3.2]}, "third": {"300 K": [0.0042, 0.041, 0.37, 1.1], "600 K": [0.0024, 0.024, 0.22, 0.96], "900 K": [0.0023, 0.017, 0.16, 0.81]}}, "undoped_seebeck_coefficient_microvolt_per_K": {"900 K": 85}, "undoped_seebeck_coefficient_with_scattering_by_density_of_states_microvolt_per_K": {"900 K": -81}, "undoped_seebeck_coefficient_by_axis_microvolt_per_K": {"best conducting": {"900 K": 785}, "second": {"900 K": -863}, "third": {"900 K": 110}}, "undoped_conductivity_over_relaxation_time_1e18_per_ohm_m_s": {"900 K": 0.0057}, "undoped_conductivity_over_relaxation_time_by_axis_1e18_per_ohm_m_s": {"best conducting": {"900 K": 0.0093}, "second": {"900 K": 0.0069}, "third": {"900 K": 0.00083}}, "undoped_carriers_of_each_sign_per_cm3": {"900 K": 8.6e+16}, "fermi_level_below_the_valence_band_top_eV": {"300 K": [-0.12, -0.06, 0.0, 0.13], "600 K": [-0.3, -0.18, -0.05, 0.13], "900 K": [-0.48, -0.31, -0.12, 0.12]}, "conductivity_mass_in_electron_masses": {"300 K": [0.7, 0.7, 0.71, 0.78], "600 K": [0.75, 0.75, 0.76, 0.82], "900 K": [0.79, 0.79, 0.8, 0.86]}, "seebeck_mass_in_electron_masses": {"300 K": [2.5, 2.5, 2.5, 2.0], "600 K": [2.2, 2.2, 2.1, 1.7], "900 K": [1.8, 1.8, 1.8, 1.4]}, "highest_power_factor_over_relaxation_time_1e10_W_per_m_K2_s": {"300 K": 22, "600 K": 42, "900 K": 53}, "doping_at_that_power_factor_per_cm3": {"300 K": 2e+20, "600 K": 4e+20, "900 K": 5e+20}, "seebeck_coefficient_at_that_power_factor_microvolt_per_K": {"300 K": 152, "600 K": 174, "900 K": 182}, "gap_of_these_bands_eV": 1.29}, "ground_state": {"method": "r²SCAN+rVV10", "program": "dft", "energy_above_hull_meV_per_atom": 67, "magnetic_order": "none"}, "notes_on_the_results": {"notes": ["The bands are r²SCAN's, corrected by a fit to HSE06's own levels at 60 k-points. Near the edges the fit misses a point that is left out of it by about 20 meV, on average.", "The bands have a gap of 1.29 eV, against a gap of 0.67 eV in r²SCAN with spin–orbit coupling.", "Within 0.3 eV of their top, the valence bands have maxima at the zone-boundary point k = (0.5, 0.5, −0.5) (one valley). Here k is in the reciprocal axes of the conventional cell. Near the conduction band's bottom the fit misses one of HSE06's own levels by 73 meV. Valleys with a barrier of under 15 meV between them count as one.", "The undoped crystal's own electrons and holes change the coefficient by 10 μV/K or more up to 10¹⁸ per cm³ at 900 K, and the second set's often at heavier doping and lower temperature too. Those values hang on the gap, and on giving electrons and holes the same relaxation time.", "The undoped values hang on the gap, and the coefficient above all on the assumption that electrons and holes have the same relaxation time. At 900 K the two sets disagree even in its sign, so the bands alone don't settle it. At 900 K they hold only for a perfect crystal, since a real one's defects can outnumber so few carriers. At 300 and 600 K the gap is too wide for the sums to give them.", "The values without an axis are for grains of all orientations side by side. In so low a symmetry the axes are the conductivity's principal ones, which are found anew at each doping and temperature. It can conduct under 5% as well along the second and along the third as it does at best, so the coefficient there is of little use, and a few carriers of the other sign can set it.", "The remaining notes are on the crystal's structure and ground state.", "Learned potentials relaxed some other structures of this formula and put them higher, and DFT didn't calculate them, so one may still be lower.", "At its size, the gap in r²SCAN+rVV10 is typically 20 to 40% too narrow, by our tests, and can be under half the real one."]}, "run_times": {"this_property": ["r²SCAN single point (20 atoms, 24 k-points): 20 s on 4 vCPUs (Intel Xeon).", "r²SCAN single point (20 atoms, 96 k-points): 9 s on 16 vCPUs (AMD EPYC).", "r²SCAN single point with band energies, 3 runs (20 atoms, 60 k-points): from 7 s (bands at 15 k-points) to 16 s (bands at 90 k-points) on 16 vCPUs (AMD EPYC), summing to 33 s.", "r²SCAN+SOC single point with band energies, 9 runs (20 atoms, 45 k-points): from 17 s (bands at 6 k-points) to 80 s (bands at 87 k-points) on 16 vCPUs (AMD EPYC), summing to 8.1 min.", "Gaussian-process model of a hybrid's correction to the bands, 5 runs: 2 to 4 s each on 4 vCPUs (Intel Xeon), summing to 15 s.", "HSE06+SOC single point with band energies, 5 runs (20 atoms, 12 k-points, light settings): from 74 s (bands at 9 k-points) to 98 s (bands at 12 k-points) on 32 vCPUs (AMD EPYC), summing to 7.5 min.", "BoltzTraP2, band interpolation and Boltzmann transport (20 atoms, 9 bands, 456 irreducible k-points): 4 s on 4 vCPUs (Intel Xeon).", "BoltzTraP2, band interpolation and search for valleys (20 atoms, 9 bands, 456 irreducible k-points): 2 s on 4 vCPUs (Intel Xeon).", "Together these used 6.4 vCPU-hours."]}}